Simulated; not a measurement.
{"material": "amorphous Si₅₉Al₃₆Ti₅ oxide", "family": "silicate, aluminate and oxynitride glasses", "design": {"Al": 36, "Mg": 0, "Sr": 0, "La": 0, "Y": 0, "Sc": 0, "Ta": 0, "Ti": 5, "nitrogen": 0}, "nominal_atomic_percent": {"Si": 20.92, "Al": 12.77, "Ti": 1.77, "O": 64.54}, "method": "One small cell of this glass, which a learned potential quenched from the melt. r²SCAN in the DFT code relaxed the atoms without spin, in a cell whose volume the potential had set, and HSE06 was run on the result. A gap lies between a cell's highest filled and lowest empty levels at Γ, so tail and defect states count. The formation energy is from the elements' crystals and O₂ and N₂ molecules, with no correction. The quench is many orders of magnitude faster than any real melt's, and the glass has no hydrogen or pores, so a deposited film may be denser or lighter. This composition may crystallise or unmix when it is really melted.", "check_against_measurements": "None of these values has been checked against measurements.", "atoms_in_the_cell": {"Al": 10, "O": 51, "Si": 16, "Ti": 2}, "shows_crystalline_order": false, "formation_energy_ev_per_atom": -2.959, "r2scan_gap_ev": 3.68, "hse06_gap_ev": 5.102, "relaxation": {"converged": true, "steps": 5, "energy_change_ev": -0.089, "largest_force_left_ev_per_angstrom": 0.056}, "structure_from_the_learned_potential": {"cubic_cell_side_angstrom": 10.364, "positions_angstrom": {"Al": [[8.541, 3.798, 4.851], [4.701, 3.615, 8.327], [2.87, 0.874, 7.904], [3.799, 6.063, 7.455], [6.875, 7.538, 8.33], [1.617, 6.058, 2.178], [4.321, 7.325, 1.243], [9.419, 6.515, 3.475], [3.962, 1.831, 5.476], [9.109, 5.997, 6.776]], "O": [[8.098, 0.573, 4.51], [6.226, 3.789, 9.16], [0.294, 1.573, 3.744], [9.278, 5.431, 5.083], [4.262, 8.372, 10.245], [3.584, 3.187, 0.081], [5.128, 7.415, 7.939], [0.099, 5.163, 2.65], [5.523, 2.318, 1.998], [2.738, 7.72, 2.01], [9.447, 0.074, 10.044], [8.235, 7.59, 4.168], [2.517, 0.668, 6.081], [3.897, 2.304, 7.386], [5.896, 6.353, 5.001], [3.449, 4.891, 8.758], [6.109, 10.256, 3.013], [3.17, 1.737, 3.83], [2.822, 5.763, 6.056], [8.256, 6.038, 1.974], [8.55, 4.059, 0.048], [1.147, 9.682, 1.129], [6.919, 3.914, 5.362], [3.91, 9.874, 8.09], [0.703, 8.704, 8.991], [8.347, 4.956, 7.93], [7.362, 9.075, 8.898], [1.73, 3.573, 4.804], [4.323, 3.974, 4.88], [5.512, 1.101, 5.307], [0.433, 7.539, 2.743], [1.804, 9.526, 3.84], [0.174, 6.684, 7.424], [4.293, 5.651, 0.796], [2.736, 5.537, 3.393], [4.203, 0.461, 1.188], [5.162, 4.905, 7.059], [2.751, 7.405, 8.223], [1.888, 2.803, 2.068], [8.44, 3.421, 3.124], [7.202, 6.351, 9.816], [6.944, 0.382, 0.578], [7.684, 7.196, 6.746], [8.257, 8.392, 0.838], [5.977, 7.41, 1.762], [9.327, 2.543, 5.733], [1.773, 5.35, 0.555], [1.635, 8.585, 6.352], [10.35, 10.362, 5.684], [6.371, 9.002, 5.3], [1.613, 0.752, 9.141]], "Si": [[5.782, 0.714, 1.672], [7.558, 4.658, 9.277], [1.508, 9.88, 5.414], [7.031, 7.548, 5.207], [0.674, 10.046, 9.937], [1.672, 2.423, 3.624], [4.028, 8.435, 8.705], [7.998, 9.709, 10.241], [3.186, 4.799, 0.035], [9.542, 1.187, 4.926], [5.652, 4.802, 5.5], [1.203, 7.845, 7.726], [6.525, 0.108, 4.57], [1.522, 8.756, 2.422], [7.354, 7.07, 1.067], [2.833, 4.804, 4.785]], "Ti": [[9.093, 4.299, 1.779], [3.675, 2.166, 1.658]]}}, "structure_relaxed_by_dft": {"cubic_cell_side_angstrom": 10.364, "positions_angstrom": {"Al": [[8.515, 3.798, 4.845], [4.698, 3.616, 8.312], [2.856, 0.868, 7.904], [3.785, 6.06, 7.461], [6.865, 7.543, 8.329], [1.613, 6.048, 2.176], [4.331, 7.327, 1.232], [9.422, 6.517, 3.489], [3.969, 1.784, 5.465], [9.104, 5.981, 6.79]], "O": [[8.105, 0.591, 4.46], [6.205, 3.786, 9.163], [0.316, 1.577, 3.739], [9.247, 5.428, 5.09], [4.284, 8.393, 10.243], [3.62, 3.19, 0.1], [5.111, 7.411, 7.946], [0.106, 5.14, 2.694], [5.541, 2.302, 2.068], [2.739, 7.721, 1.997], [9.441, 0.08, 10.051], [8.266, 7.628, 4.173], [2.515, 0.659, 6.069], [3.895, 2.29, 7.373], [5.941, 6.357, 4.987], [3.429, 4.866, 8.752], [6.101, 10.216, 3.004], [3.202, 1.742, 3.816], [2.808, 5.778, 6.054], [8.282, 6.046, 1.974], [8.508, 4.073, 0.074], [1.139, 9.681, 1.139], [6.892, 3.888, 5.355], [3.888, 9.864, 8.081], [0.692, 8.694, 9.013], [8.323, 4.923, 7.915], [7.349, 9.075, 8.915], [1.743, 3.583, 4.789], [4.328, 4.016, 4.848], [5.539, 1.11, 5.29], [0.44, 7.522, 2.743], [1.786, 9.514, 3.849], [0.171, 6.669, 7.439], [4.288, 5.668, 0.758], [2.739, 5.554, 3.39], [4.222, 0.496, 1.188], [5.156, 4.915, 7.049], [2.739, 7.39, 8.247], [1.914, 2.812, 2.065], [8.418, 3.44, 3.095], [7.198, 6.35, 9.806], [6.94, 0.388, 0.573], [7.695, 7.203, 6.755], [8.259, 8.397, 0.848], [5.989, 7.405, 1.76], [9.319, 2.55, 5.711], [1.753, 5.325, 0.56], [1.598, 8.6, 6.381], [10.33, 0.01, 5.685], [6.39, 9.018, 5.313], [1.605, 0.746, 9.149]], "Si": [[5.806, 0.721, 1.683], [7.545, 4.647, 9.279], [1.483, 9.88, 5.42], [7.059, 7.559, 5.207], [0.665, 10.043, 9.94], [1.697, 2.43, 3.61], [4.021, 8.436, 8.709], [7.997, 9.707, 10.254], [3.175, 4.787, 0.036], [9.546, 1.199, 4.905], [5.65, 4.816, 5.488], [1.192, 7.833, 7.747], [6.541, 0.106, 4.55], [1.521, 8.743, 2.423], [7.363, 7.066, 1.064], [2.834, 4.814, 4.778]], "Ti": [[9.123, 4.301, 1.778], [3.722, 2.175, 1.681]]}}, "run_times": ["a learned potential's quench at 7 K/ps in LAMMPS, 4 melts to a run, 4 runs (398 to 403 atoms): 3,906 to 4,817 s each on 4 vCPUs (AMD EPYC).", "a learned potential's quench of 6 small cells in LAMMPS (79 atoms): 207 s on 4 vCPUs (AMD EPYC).", "r²SCAN relaxation, 6 runs (79 atoms): 20 to 67 s each on 16 vCPUs (AMD EPYC, Intel Xeon).", "r²SCAN single point, 6 runs (79 atoms): 6 to 21 s each on 16 vCPUs (AMD EPYC, Intel Xeon).", "HSE06 single point, 6 runs (79 atoms): 14 to 31 s each on 16 vCPUs (AMD EPYC, Intel Xeon)."]}